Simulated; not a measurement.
{"material": "Pnma P₂O₅(100) on Fm-3m PbSe(110)", "family": "junctions of semiconductors and insulators", "design": {"substrate": "PbSe", "film": "P2O5", "fit": 1}, "method": "One abrupt interface between two stoichiometric slabs in vacuum, at 0 K, with the film strained to the substrate. Indices are on the axes of each space group's standard setting. Each crystal was relaxed beforehand in r²SCAN+rVV10 in VASP. The learned potential PET-MAD ranked its faces and endings, and with D3 chose the arrangement, and but for magnetic metals and some other magnets set the film's thinning and inner displacements and each slab's far face, which DFT holds as they are. r²SCAN+rVV10 in our DFT code (PAW, 480 eV, dipole correction) relaxed up to 6 Å on each side of the interface, and the same atoms of each slab alone, for up to three pairs of endings. The values are those of the pair with the highest work of separation less the cost of its two cuts, which is the potential's less what the bare slabs gain in DFT. Band edges are those of the unstrained bulk crystals in HSE06, plus any spin–orbit shift, lined up by the atoms' potentials in each slab's middle, and followed to the interface along any field there. The spin–orbit shifts of PbSe are HSE06's own, on that build. They're how far the whole zone's edges move, against the mean potential, when the coupling is turned on.", "check_against_measurements": {"summary": "The valence offsets were compared with published measurements on 103 pairs, whatever face was measured, and the conduction offsets on 40, many of them derived from measured gaps. They were 0.91 and 0.93 eV off (root mean square). Half of the valence offsets were within 0.38 eV, but 19 missed by over 1 eV, and the worst by 3.9 eV. Sorted afterwards, those with a face that is said to be made neutral by a partly filled plane, or with a warning of a field, did no better than predicting no change, and those with a gap of over 6 eV were about 1.2 eV off. The work and the dipole are unchecked. About a fifth of the library was added after this comparison: most of its magnets, ordered alloys and semimetals, every crystal of over 24 atoms, and those with Pr, Nd or a noble gas.", "properties": {"valence offset": {"bar": "missed, with a mean error in a change of 0.92 eV, against a bar of 0.35 and 1.76 for predicting no change", "least_change_taken_as_resolved": "0.95 eV"}, "conduction offset": {"bar": "missed, with a mean error in a change of 0.70 eV, against a bar of 0.35 and 1.42 for predicting no change", "least_change_taken_as_resolved": "0.95 eV"}}}, "known_limit": "Our DFT code often warns that a k-mesh, which is shifted off Γ, lacks the crystal's symmetry. For 107 bulk crystals with that warning, the HSE06 gaps were within 0.1 eV of VASP's. Its effect on the slabs is untested.", "warnings": ["Only those faces of P₂O₅ that have small cells were tried, so it may have one of lower energy.", "Nothing tests how far the two crystals would react in time, or whether this interface could be grown. Other faces, endings or oxygen contents can give very different values."], "caution": "Some of these results are doubtful; see the notes after them.", "substrate": {"formula": "PbSe", "space_group": "Fm-3m", "lattice_lengths_A": [6.145, 6.145, 6.145], "face": "(110)", "cells_in_the_ending": 1, "outer_planes_before_relaxing": "PbSe, PbSe at 2.2 Å", "on_the_relaxed_bare_face": "each element's outermost atom lies at a depth of 0.0 Å for Se and 0.1 Å for Pb", "hse06_gap_eV": 0.15, "r2scan_rvv10_gap_without_spin_orbit_coupling_eV": 0.57, "spin_orbit_coupling_included": true, "bare_ionisation_energy_eV": 4.69, "bare_electron_affinity_eV": 4.53}, "film": {"formula": "P2O5", "space_group": "Pnma", "lattice_lengths_A": [9.046, 4.888, 7.095], "face": "(100)", "cells_in_the_ending": 1, "outer_planes_before_relaxing": "O, P at 1.4 Å, O₃ at 1.7 Å, PO at 2.6 Å", "on_the_relaxed_bare_face": "each element's outermost atom lies at a depth of 0.0 Å for O and 1.3 Å for P", "note": "The lattice lengths are the unstrained crystal's, and the bare levels the strained film's.", "hse06_gap_eV": 7.61, "r2scan_rvv10_gap_without_spin_orbit_coupling_eV": 6.35, "spin_orbit_coupling_included": false, "bare_ionisation_energy_eV": 10.85, "bare_electron_affinity_eV": 3.25}, "fit": "3 cells of P₂O₅(100) on 4 of PbSe(110), with [011] along [1-10], in 106.8 Å² and 256 atoms; the film is strained by +2.7% and +0.0% in the plane and −1.5% along its normal", "values": {"valence_offset_eV": -6.27, "conduction_offset_eV": 1.18, "work_of_separation_J_per_m2": 0.13, "shortest_distance_across_A": 3.01, "interface_dipole_eV": -0.11, "alignment": "straddling (type I), with the lower conduction edge in PbSe and the higher valence edge in PbSe"}, "standard_errors": {}, "definitions": {"valence_offset_eV": "The film's valence edge less the substrate's.", "conduction_offset_eV": "The film's conduction edge less the substrate's.", "work_of_separation_J_per_m2": "The energy to part the interface into two relaxed slabs, with the film still strained.", "shortest_distance_across_A": "The shortest distance between an atom of the substrate and one of the film.", "interface_dipole_eV": "How far joining raises the film's levels against the substrate's, from where a common vacuum level puts them."}, "search": ["the learned potential PET-MAD, with D3's dispersion, relaxed 32 placings, and has a work of separation of 0.43 J/m² for this one", "PbSe ends, before relaxing and in one cell of its face, in PbSe, PbSe at 2.2 Å", "P₂O₅ ends, before relaxing and in one cell of its face, in O, P at 1.4 Å, O₃ at 1.7 Å, PO at 2.6 Å"], "other_endings": [], "bonding": "shortest distance across 3.01 Å (O–Se, the film's atom first); contacts within 1.17 times their covalent radii and 0.7 Å of both atoms' shortest: none", "structure": {"cell_A": [[8.69, 0.0, 0.0], [0.0, 12.29, 0.0], [0.0, 0.0, 56.0]], "symbols": "Pb Se Pb Se Pb Se Pb Se Pb Se Pb Se Pb Se Pb Se Pb Se Pb Se Pb Se Pb Se Pb Se Pb Se Pb Se Pb Se Pb Se Pb Se Pb Se Pb Se Pb Se Pb Se Pb Se Pb Se Pb Se Pb Se Pb Se Pb Se Pb Se Pb Se Pb Se Pb Se Pb Se Pb Se Pb Se Pb Se Pb Se Pb Se Pb Se Pb Se Pb Se Pb Se Pb Se Pb Se O P O O O O P P O O O O P O O P O O O O P P O O O O P O O P O O O O P P O O O O P O O P O O O O P P O O O O P O O P O O O O P P O O O O P O O P O O O O P P O O O O P O O P O O O O P P O O O O P O O P O O O O P P O O O O P O O P O O O O P P O O O O P O O P O O O O P P O O O O P O O P O O O O P P O O O O P O O P O O O O P P O O O O P O", "substrate_atoms": 88, "positions_from_the_learned_potential_A": [[0.0, 0.2, 6.73], [8.69, 2.99, 6.7], [2.17, 3.08, 8.64], [2.17, 12.28, 8.66], [0.0, 0.03, 11.05], [0.0, 3.04, 11.05], [2.17, 3.07, 13.13], [2.17, 0.0, 13.13], [0.0, 0.0, 15.3], [0.0, 3.07, 15.3], [2.17, 3.07, 17.47], [2.17, 0.0, 17.47], [0.0, 0.0, 19.65], [0.0, 3.07, 19.65], [2.17, 3.07, 21.82], [2.17, 0.0, 21.82], [8.67, 12.18, 24.0], [8.67, 3.11, 23.82], [2.08, 3.04, 26.22], [2.15, 12.25, 26.34], [0.04, 0.22, 28.4], [8.69, 3.03, 28.26], [0.0, 6.34, 6.73], [8.69, 9.13, 6.7], [2.17, 9.23, 8.64], [2.17, 6.14, 8.66], [0.0, 6.17, 11.05], [0.0, 9.18, 11.05], [2.17, 9.22, 13.13], [2.17, 6.14, 13.13], [0.0, 6.14, 15.3], [0.0, 9.22, 15.3], [2.17, 9.22, 17.47], [2.17, 6.14, 17.47], [0.0, 6.14, 19.65], [0.0, 9.22, 19.65], [2.17, 9.22, 21.82], [2.17, 6.14, 21.82], [0.0, 6.08, 23.99], [8.69, 9.24, 23.86], [2.24, 9.17, 26.26], [2.2, 6.1, 26.28], [8.67, 6.46, 28.3], [0.08, 9.24, 28.1], [4.35, 0.2, 6.73], [4.34, 2.99, 6.7], [6.52, 3.08, 8.64], [6.52, 12.28, 8.66], [4.35, 0.03, 11.05], [4.35, 3.04, 11.05], [6.52, 3.07, 13.13], [6.52, 0.0, 13.13], [4.35, 0.0, 15.3], [4.35, 3.07, 15.3], [6.52, 3.07, 17.47], [6.52, 0.0, 17.47], [4.35, 0.0, 19.65], [4.35, 3.07, 19.65], [6.52, 3.07, 21.82], [6.52, 0.0, 21.82], [4.37, 0.02, 23.99], [4.34, 3.07, 23.86], [6.57, 3.02, 26.26], [6.51, 12.25, 26.27], [4.31, 12.0, 28.3], [4.29, 2.95, 27.98], [4.35, 6.34, 6.73], [4.34, 9.13, 6.7], [6.52, 9.23, 8.64], [6.52, 6.14, 8.66], [4.35, 6.17, 11.05], [4.35, 9.18, 11.05], [6.52, 9.22, 13.13], [6.52, 6.14, 13.13], [4.35, 6.14, 15.3], [4.35, 9.22, 15.3], [6.52, 9.22, 17.47], [6.52, 6.14, 17.47], [4.35, 6.14, 19.65], [4.35, 9.22, 19.65], [6.52, 9.22, 21.82], [6.52, 6.14, 21.82], [4.33, 6.14, 24.01], [4.37, 9.22, 23.84], [6.49, 9.2, 26.31], [6.5, 6.11, 26.36], [4.33, 5.7, 28.37], [4.34, 9.2, 28.26], [2.54, 2.33, 49.3], [2.03, 2.69, 48.01], [1.98, 4.26, 47.74], [0.53, 2.22, 47.74], [7.69, 4.83, 47.64], [2.8, 2.15, 46.72], [8.45, 1.23, 46.77], [6.98, 5.34, 46.49], [7.19, 2.12, 46.44], [0.54, 0.67, 45.68], [4.89, 2.23, 45.54], [6.33, 4.25, 45.53], [6.37, 2.7, 45.23], [0.57, 3.74, 44.87], [6.8, 2.4, 43.88], [0.97, 3.44, 43.5], [2.44, 3.9, 43.16], [1.01, 1.89, 43.2], [6.78, 5.52, 43.07], [0.13, 4.04, 42.32], [0.32, 0.84, 42.24], [7.56, 4.94, 42.0], [4.48, 4.03, 41.92], [8.24, 1.41, 41.17], [5.35, 1.89, 41.04], [6.79, 3.9, 41.07], [5.32, 3.44, 40.75], [2.45, 2.42, 40.4], [4.92, 3.75, 39.39], [2.04, 2.73, 39.04], [2.0, 4.28, 38.74], [0.57, 2.27, 38.71], [7.82, 4.75, 38.61], [2.88, 2.13, 37.88], [8.49, 1.23, 37.78], [7.04, 5.33, 37.54], [7.23, 2.13, 37.45], [0.57, 0.65, 36.72], [4.92, 2.27, 36.62], [6.35, 4.28, 36.59], [6.38, 2.73, 36.29], [0.59, 3.69, 36.02], [6.79, 2.45, 34.91], [1.03, 3.42, 34.67], [2.49, 3.91, 34.35], [1.06, 1.88, 34.27], [6.8, 5.52, 34.17], [0.2, 4.03, 33.48], [0.39, 0.84, 33.3], [7.64, 4.91, 33.17], [4.59, 4.0, 33.22], [8.4, 1.34, 32.11], [5.29, 1.96, 31.96], [6.88, 3.88, 32.2], [5.37, 3.56, 31.93], [4.9, 4.16, 30.69], [5.44, 6.43, 49.3], [4.93, 6.79, 48.01], [4.88, 8.36, 47.74], [3.43, 6.31, 47.74], [1.89, 8.93, 47.64], [5.7, 6.24, 46.72], [2.65, 5.32, 46.77], [1.19, 9.44, 46.49], [1.39, 6.22, 46.44], [3.43, 4.77, 45.68], [7.79, 6.32, 45.54], [0.53, 8.35, 45.53], [0.57, 6.8, 45.23], [3.46, 7.84, 44.87], [1.0, 6.49, 43.88], [3.87, 7.54, 43.5], [5.34, 7.99, 43.16], [3.91, 5.98, 43.2], [0.99, 9.62, 43.07], [3.02, 8.14, 42.32], [3.22, 4.93, 42.24], [1.76, 9.03, 42.0], [7.38, 8.13, 41.92], [2.44, 5.51, 41.17], [8.25, 5.98, 41.04], [1.0, 7.99, 41.07], [8.22, 7.53, 40.75], [5.35, 6.52, 40.4], [7.82, 7.85, 39.39], [4.93, 6.83, 39.04], [4.9, 8.38, 38.74], [3.47, 6.37, 38.71], [2.02, 8.85, 38.61], [5.78, 6.23, 37.88], [2.7, 5.33, 37.78], [1.25, 9.43, 37.54], [1.44, 6.23, 37.45], [3.47, 4.74, 36.72], [7.81, 6.36, 36.62], [0.55, 8.38, 36.59], [0.58, 6.83, 36.29], [3.38, 7.93, 35.9], [0.98, 6.52, 34.92], [3.83, 7.6, 34.57], [5.3, 8.07, 34.24], [3.89, 6.04, 34.29], [0.98, 9.63, 34.03], [3.01, 8.13, 33.31], [3.27, 4.9, 33.4], [1.77, 9.04, 32.98], [7.42, 8.11, 33.1], [2.59, 5.33, 32.19], [8.34, 5.96, 32.18], [0.96, 8.09, 31.97], [8.17, 7.5, 31.87], [7.56, 7.69, 30.57], [8.34, 10.52, 49.3], [7.83, 10.88, 48.01], [7.77, 0.16, 47.74], [6.33, 10.41, 47.74], [4.79, 0.74, 47.64], [8.59, 10.34, 46.72], [5.55, 9.42, 46.77], [4.08, 1.24, 46.49], [4.29, 10.32, 46.44], [6.33, 8.87, 45.68], [2.0, 10.42, 45.54], [3.43, 0.15, 45.53], [3.47, 10.89, 45.23], [6.36, 11.93, 44.87], [3.9, 10.59, 43.88], [6.77, 11.63, 43.5], [8.24, 12.09, 43.16], [6.81, 10.08, 43.2], [3.89, 1.42, 43.07], [5.92, 12.23, 42.32], [6.12, 9.03, 42.24], [4.66, 0.84, 42.0], [1.58, 12.23, 41.92], [5.34, 9.6, 41.17], [2.46, 10.08, 41.04], [3.9, 12.09, 41.07], [2.43, 11.63, 40.75], [8.25, 10.61, 40.4], [2.02, 11.94, 39.39], [7.83, 10.92, 39.04], [7.8, 0.18, 38.74], [6.36, 10.46, 38.71], [4.92, 0.65, 38.61], [8.68, 10.32, 37.88], [5.59, 9.43, 37.78], [4.14, 1.23, 37.54], [4.33, 10.33, 37.45], [6.37, 8.84, 36.72], [2.02, 10.46, 36.62], [3.45, 0.18, 36.59], [3.48, 10.93, 36.29], [6.33, 12.02, 35.87], [3.88, 10.64, 34.9], [6.77, 11.69, 34.53], [8.26, 12.13, 34.2], [6.78, 10.14, 34.22], [3.89, 1.4, 34.04], [5.99, 0.01, 33.28], [6.13, 9.04, 33.3], [4.7, 0.87, 32.98], [1.67, 12.21, 33.0], [5.46, 9.51, 32.1], [2.46, 10.09, 31.98], [3.95, 12.14, 31.99], [2.45, 11.65, 31.77], [1.99, 12.03, 30.43]], "relaxed_positions_A": [[0.0, 0.2, 6.73], [8.69, 2.99, 6.7], [2.17, 3.08, 8.64], [2.17, 12.28, 8.66], [0.0, 0.03, 11.05], [0.0, 3.04, 11.05], [2.17, 3.07, 13.13], [2.17, 0.0, 13.13], [0.0, 0.0, 15.3], [0.0, 3.07, 15.3], [2.17, 3.07, 17.47], [2.17, 0.0, 17.47], [0.0, 0.0, 19.65], [0.0, 3.07, 19.65], [2.17, 3.07, 21.82], [2.17, 0.0, 21.82], [8.69, 12.18, 23.9], [8.67, 3.11, 23.88], [2.09, 3.04, 26.24], [2.15, 12.26, 26.29], [-0.02, 0.17, 28.22], [8.66, 2.99, 28.33], [0.0, 6.34, 6.73], [8.69, 9.13, 6.7], [2.17, 9.23, 8.64], [2.17, 6.14, 8.66], [0.0, 6.17, 11.05], [0.0, 9.18, 11.05], [2.17, 9.22, 13.13], [2.17, 6.14, 13.13], [0.0, 6.14, 15.3], [0.0, 9.22, 15.3], [2.17, 9.22, 17.47], [2.17, 6.14, 17.47], [0.0, 6.14, 19.65], [0.0, 9.22, 19.65], [2.17, 9.22, 21.82], [2.17, 6.14, 21.82], [-0.0, 6.08, 23.89], [8.69, 9.25, 23.94], [2.23, 9.19, 26.29], [2.19, 6.11, 26.25], [8.71, 6.34, 28.16], [0.09, 9.18, 28.2], [4.35, 0.2, 6.73], [4.34, 2.99, 6.7], [6.52, 3.08, 8.64], [6.52, 12.28, 8.66], [4.35, 0.03, 11.05], [4.35, 3.04, 11.05], [6.52, 3.07, 13.13], [6.52, 0.0, 13.13], [4.35, 0.0, 15.3], [4.35, 3.07, 15.3], [6.52, 3.07, 17.47], [6.52, 0.0, 17.47], [4.35, 0.0, 19.65], [4.35, 3.07, 19.65], [6.52, 3.07, 21.82], [6.52, 0.0, 21.82], [4.35, 0.06, 23.9], [4.33, 3.03, 23.93], [6.55, 3.03, 26.26], [6.5, 12.26, 26.23], [4.34, 12.07, 28.17], [4.28, 3.01, 28.06], [4.35, 6.34, 6.73], [4.34, 9.13, 6.7], [6.52, 9.23, 8.64], [6.52, 6.14, 8.66], [4.35, 6.17, 11.05], [4.35, 9.18, 11.05], [6.52, 9.22, 13.13], [6.52, 6.14, 13.13], [4.35, 6.14, 15.3], [4.35, 9.22, 15.3], [6.52, 9.22, 17.47], [6.52, 6.14, 17.47], [4.35, 6.14, 19.65], [4.35, 9.22, 19.65], [6.52, 9.22, 21.82], [6.52, 6.14, 21.82], [4.35, 6.2, 23.89], [4.38, 9.17, 23.91], [6.51, 9.2, 26.34], [6.51, 6.12, 26.3], [4.33, 5.82, 28.21], [4.34, 9.26, 28.33], [2.56, 2.33, 49.36], [2.04, 2.69, 48.07], [1.99, 4.26, 47.8], [0.55, 2.22, 47.79], [7.7, 4.83, 47.7], [2.81, 2.15, 46.78], [8.46, 1.23, 46.83], [6.99, 5.34, 46.55], [7.2, 2.12, 46.5], [0.55, 0.67, 45.74], [4.9, 2.23, 45.6], [6.34, 4.25, 45.59], [6.38, 2.7, 45.29], [0.58, 3.74, 44.92], [6.81, 2.4, 43.93], [0.99, 3.44, 43.56], [2.45, 3.9, 43.22], [1.03, 1.89, 43.26], [6.79, 5.52, 43.13], [0.14, 4.04, 42.38], [0.34, 0.84, 42.3], [7.57, 4.94, 42.06], [4.49, 4.04, 41.98], [8.25, 1.41, 41.23], [5.36, 1.89, 41.1], [6.81, 3.9, 41.13], [5.34, 3.44, 40.8], [2.46, 2.42, 40.46], [4.93, 3.75, 39.45], [2.05, 2.73, 39.1], [2.01, 4.28, 38.8], [0.58, 2.27, 38.76], [7.83, 4.75, 38.67], [2.89, 2.13, 37.93], [8.5, 1.24, 37.84], [7.05, 5.33, 37.6], [7.24, 2.13, 37.51], [0.59, 0.65, 36.77], [4.93, 2.27, 36.68], [6.36, 4.28, 36.64], [6.4, 2.73, 36.33], [0.61, 3.69, 36.07], [6.81, 2.44, 34.97], [1.04, 3.42, 34.7], [2.51, 3.92, 34.41], [1.08, 1.88, 34.33], [6.84, 5.5, 34.25], [0.22, 4.04, 33.53], [0.4, 0.84, 33.34], [7.65, 4.92, 33.2], [4.6, 4.0, 33.27], [8.38, 1.38, 32.2], [5.3, 1.97, 32.01], [6.9, 3.88, 32.28], [5.38, 3.57, 31.94], [4.92, 4.21, 30.74], [5.45, 6.43, 49.36], [4.94, 6.79, 48.07], [4.89, 8.36, 47.8], [3.44, 6.31, 47.79], [1.91, 8.93, 47.7], [5.71, 6.24, 46.78], [2.67, 5.32, 46.83], [1.2, 9.44, 46.55], [1.4, 6.22, 46.5], [3.44, 4.77, 45.74], [7.8, 6.32, 45.6], [0.54, 8.35, 45.59], [0.58, 6.8, 45.29], [3.48, 7.84, 44.92], [1.01, 6.5, 43.93], [3.88, 7.54, 43.56], [5.35, 7.99, 43.22], [3.92, 5.98, 43.26], [1.0, 9.62, 43.13], [3.03, 8.14, 42.38], [3.23, 4.93, 42.3], [1.77, 9.03, 42.06], [7.39, 8.13, 41.98], [2.45, 5.51, 41.23], [8.26, 5.98, 41.1], [1.01, 7.99, 41.13], [8.23, 7.53, 40.8], [5.36, 6.52, 40.46], [7.83, 7.85, 39.45], [4.94, 6.83, 39.1], [4.91, 8.38, 38.8], [3.48, 6.37, 38.76], [2.03, 8.85, 38.67], [5.79, 6.23, 37.93], [2.71, 5.33, 37.84], [1.26, 9.43, 37.6], [1.45, 6.23, 37.51], [3.48, 4.75, 36.77], [7.82, 6.37, 36.68], [0.56, 8.38, 36.64], [0.6, 6.83, 36.33], [3.38, 7.93, 35.93], [1.0, 6.51, 34.97], [3.83, 7.6, 34.58], [5.3, 8.08, 34.28], [3.91, 6.04, 34.34], [1.01, 9.6, 34.1], [3.0, 8.11, 33.34], [3.29, 4.89, 33.43], [1.76, 9.04, 33.0], [7.43, 8.13, 33.17], [2.57, 5.34, 32.26], [8.35, 5.98, 32.25], [0.94, 8.11, 32.01], [8.14, 7.52, 31.89], [7.46, 7.7, 30.64], [8.35, 10.52, 49.36], [7.84, 10.88, 48.07], [7.78, 0.17, 47.8], [6.34, 10.41, 47.79], [4.8, 0.74, 47.7], [8.6, 10.34, 46.78], [5.56, 9.42, 46.83], [4.09, 1.24, 46.55], [4.3, 10.32, 46.5], [6.34, 8.87, 45.74], [2.01, 10.42, 45.6], [3.44, 0.15, 45.59], [3.48, 10.89, 45.29], [6.37, 11.93, 44.92], [3.91, 10.59, 43.93], [6.78, 11.63, 43.56], [8.25, 12.09, 43.22], [6.82, 10.08, 43.26], [3.9, 1.43, 43.13], [5.93, 12.23, 42.38], [6.13, 9.03, 42.3], [4.67, 0.84, 42.06], [1.6, 12.23, 41.98], [5.35, 9.61, 41.23], [2.47, 10.08, 41.1], [3.91, 12.09, 41.13], [2.44, 11.63, 40.8], [8.26, 10.61, 40.46], [2.03, 11.95, 39.45], [7.84, 10.92, 39.1], [7.81, 0.18, 38.8], [6.37, 10.47, 38.76], [4.93, 0.65, 38.67], [8.69, 10.32, 37.93], [5.6, 9.43, 37.84], [4.15, 1.24, 37.6], [4.34, 10.33, 37.51], [6.38, 8.84, 36.77], [2.03, 10.46, 36.68], [3.46, 0.19, 36.64], [3.5, 10.93, 36.33], [6.34, 12.02, 35.92], [3.9, 10.64, 34.96], [6.78, 11.7, 34.57], [8.27, 12.13, 34.27], [6.79, 10.15, 34.29], [3.93, 1.4, 34.11], [6.0, 0.02, 33.34], [6.14, 9.05, 33.34], [4.7, 0.88, 33.01], [1.67, 12.21, 33.07], [5.45, 9.56, 32.18], [2.47, 10.1, 32.04], [3.95, 12.14, 32.06], [2.45, 11.67, 31.79], [1.95, 12.06, 30.49]], "largest_force_eV_per_A": 0.05}, "notes_on_the_results": {"warnings": ["Spin–orbit coupling may close or invert PbSe's gap, so its edges may be out by a few tenths of an eV.", "The comparison with measurements had no search of the whole zone, and took every spin–orbit shift from r²SCAN, so it doesn't test how the edges of PbSe are found here."]}, "run_times": ["structure search with the learned potential PET-MAD and D3 (256 atoms): 1,193 s on 16 vCPUs (AMD EPYC).", "r²SCAN+rVV10 potentials and edges of a bulk crystal in our DFT code, 2 runs (2 to 28 atoms): 4 to 7 s each on 16 vCPUs (AMD EPYC).", "HSE06 band edges of a bulk crystal in our DFT code (2 atoms): 6 s on 16 vCPUs (AMD EPYC).", "HSE06 band edges of a bulk crystal in our DFT code (28 atoms): 6 s on 60 vCPUs (AMD EPYC).", "r²SCAN+rVV10 relaxation of a slab in our DFT code, 3 runs (88 to 256 atoms): 122 to 1,078 s each on 16 vCPUs (AMD EPYC, Intel Xeon).", "r²SCAN+rVV10 single point of a slab in our DFT code (256 atoms): 304 s on 60 vCPUs (Intel Xeon).", "r²SCAN+rVV10 single point of a slab in our DFT code, 2 runs (88 to 168 atoms): 77 to 127 s each on 16 vCPUs (AMD EPYC, Intel Xeon).", "HSE06 band edges of PbSe, at listed points and over the zone, in our DFT code (2 atoms): 9 s on 16 vCPUs (Intel Xeon).", "HSE06 band edges of PbSe over the zone, without and with spin–orbit coupling, each started from r²SCAN, in our DFT code (2 atoms): 41 s on 16 vCPUs (Intel Xeon).", "HSE06 band edges of P₂O₅, at listed points and over the zone, in our DFT code (28 atoms): 15 s on 16 vCPUs (AMD EPYC)."]}